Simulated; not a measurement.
{"material": "amorphous Si₆₀Ta₂₆Y₁₄ oxynitride with 12% N", "family": "silicate, aluminate and oxynitride glasses", "design": {"Al": 0, "Mg": 0, "Sr": 0, "La": 0, "Y": 14, "Sc": 0, "Ta": 26, "Ti": 0, "nitrogen": 12}, "nominal_atomic_percent": {"Si": 20.39, "Ta": 8.83, "Y": 4.76, "O": 58.1, "N": 7.92}, "method": "One small cell of this glass, which a learned potential quenched from the melt. r²SCAN in the DFT code relaxed the atoms without spin, in a cell whose volume the potential had set, and HSE06 was run on the result. A gap lies between a cell's highest filled and lowest empty levels at Γ, so tail and defect states count. The formation energy is from the elements' crystals and O₂ and N₂ molecules, with no correction. The quench is many orders of magnitude faster than any real melt's, and the glass has no hydrogen or pores, so a deposited film may be denser or lighter. This composition may crystallise, unmix or lose nitrogen when it is really melted.", "check_against_measurements": "None of these values has been checked against measurements.", "atoms_in_the_cell": {"N": 6, "O": 45, "Si": 16, "Ta": 7, "Y": 3}, "shows_crystalline_order": false, "formation_energy_ev_per_atom": -2.76, "r2scan_gap_ev": 2.897, "hse06_gap_ev": 3.832, "relaxation": {"converged": true, "steps": 9, "energy_change_ev": -0.246, "largest_force_left_ev_per_angstrom": 0.053}, "structure_from_the_learned_potential": {"cubic_cell_side_angstrom": 10.388, "positions_angstrom": {"N": [[4.568, 9.957, 3.314], [0.141, 2.481, 5.425], [6.285, 1.804, 2.544], [4.66, 0.451, 0.603], [2.175, 6.988, 10.377], [0.041, 8.288, 1.407]], "O": [[0.857, 3.454, 8.363], [9.031, 4.014, 7.219], [8.793, 10.105, 0.005], [5.999, 3.136, 7.214], [7.0, 1.565, 10.223], [4.861, 1.575, 5.536], [7.999, 8.043, 6.528], [10.181, 8.057, 9.342], [2.205, 8.586, 3.311], [3.326, 3.006, 7.389], [8.974, 8.855, 4.203], [5.602, 8.522, 7.347], [6.715, 9.631, 4.937], [0.294, 0.304, 3.478], [8.636, 4.261, 4.766], [3.583, 7.035, 7.951], [2.626, 5.896, 4.384], [6.13, 4.174, 4.158], [6.939, 8.711, 1.299], [1.416, 7.754, 6.102], [0.357, 6.886, 3.861], [8.507, 6.355, 0.893], [2.911, 4.055, 9.875], [8.232, 3.938, 1.869], [6.916, 6.973, 4.331], [5.255, 6.017, 6.248], [2.462, 9.495, 7.895], [4.616, 0.878, 8.099], [5.211, 3.257, 0.486], [7.489, 7.804, 9.071], [2.61, 10.029, 5.373], [1.902, 9.651, 0.036], [9.155, 4.276, 9.827], [0.507, 5.257, 5.905], [7.517, 10.262, 8.099], [3.722, 4.853, 1.968], [0.295, 4.88, 1.568], [2.354, 1.6, 9.403], [4.116, 7.976, 5.243], [4.422, 7.479, 2.257], [9.136, 1.848, 8.753], [4.69, 5.849, 10.085], [4.362, 8.508, 10.01], [0.212, 10.11, 6.379], [7.974, 1.568, 4.511]], "Si": [[7.159, 8.701, 7.773], [4.602, 7.399, 6.749], [1.296, 6.431, 5.14], [7.623, 8.264, 4.934], [4.156, 4.481, 0.452], [2.378, 3.062, 8.726], [8.1, 0.756, 9.375], [9.92, 3.982, 5.777], [1.658, 9.328, 6.524], [9.225, 4.893, 0.942], [1.071, 8.256, 10.343], [3.654, 7.039, 9.595], [9.661, 3.365, 8.62], [5.748, 1.76, 0.858], [3.412, 9.14, 4.274], [4.731, 2.169, 7.106]], "Ta": [[5.838, 0.721, 4.19], [0.255, 8.742, 3.179], [7.496, 3.194, 3.398], [3.393, 0.032, 9.402], [9.814, 0.865, 5.042], [8.629, 8.151, 0.193], [5.122, 9.018, 1.464]], "Y": [[6.953, 4.741, 6.283], [4.842, 6.025, 3.875], [1.905, 6.123, 2.098]]}}, "structure_relaxed_by_dft": {"cubic_cell_side_angstrom": 10.388, "positions_angstrom": {"N": [[4.549, 9.971, 3.335], [0.163, 2.468, 5.462], [6.302, 1.795, 2.539], [4.664, 0.449, 0.601], [2.193, 6.967, 0.026], [0.041, 8.281, 1.434]], "O": [[0.868, 3.452, 8.396], [9.062, 4.029, 7.234], [8.763, 10.092, 10.299], [6.012, 3.068, 7.27], [6.993, 1.576, 10.181], [4.848, 1.589, 5.542], [8.006, 8.062, 6.446], [10.221, 8.042, 9.377], [2.209, 8.602, 3.323], [3.351, 3.025, 7.448], [8.951, 8.859, 4.113], [5.621, 8.522, 7.332], [6.754, 9.691, 4.942], [0.292, 0.315, 3.509], [8.65, 4.248, 4.784], [3.609, 7.022, 7.952], [2.642, 5.909, 4.383], [6.133, 4.165, 4.235], [6.932, 8.719, 1.308], [1.431, 7.752, 6.103], [0.364, 6.878, 3.864], [8.502, 6.347, 0.774], [2.889, 4.058, 9.938], [8.153, 3.998, 1.899], [6.86, 7.062, 4.213], [5.29, 6.025, 6.236], [2.396, 9.501, 7.936], [4.576, 0.849, 8.108], [5.222, 3.249, 0.469], [7.545, 7.867, 9.008], [2.581, 10.047, 5.405], [1.925, 9.646, 0.087], [9.111, 4.179, 9.856], [0.546, 5.232, 5.887], [7.493, 10.304, 8.012], [3.765, 4.86, 1.976], [0.227, 4.854, 1.582], [2.366, 1.605, 9.442], [4.112, 7.992, 5.252], [4.414, 7.498, 2.25], [9.146, 1.817, 8.682], [4.7, 5.827, 10.067], [4.394, 8.485, 10.004], [0.169, 10.063, 6.371], [7.999, 1.625, 4.532]], "Si": [[7.183, 8.737, 7.689], [4.62, 7.398, 6.743], [1.314, 6.44, 5.137], [7.614, 8.292, 4.858], [4.177, 4.477, 0.46], [2.392, 3.07, 8.77], [8.076, 0.763, 9.309], [9.936, 3.978, 5.781], [1.63, 9.332, 6.554], [9.179, 4.885, 0.932], [1.106, 8.251, 0.008], [3.658, 7.017, 9.602], [9.669, 3.339, 8.622], [5.755, 1.752, 0.846], [3.386, 9.169, 4.31], [4.712, 2.134, 7.132]], "Ta": [[5.803, 0.724, 4.181], [0.272, 8.736, 3.206], [7.488, 3.208, 3.422], [3.379, 0.042, 9.45], [9.81, 0.874, 5.056], [8.647, 8.165, 0.142], [5.126, 8.996, 1.432]], "Y": [[6.939, 4.681, 6.36], [4.853, 6.057, 3.861], [1.88, 6.037, 2.108]]}}, "run_times": ["a learned potential's quench at 7 K/ps in LAMMPS, 4 melts to a run, 4 runs (400 to 401 atoms): 3,691 to 4,329 s each on 4 vCPUs (AMD EPYC).", "a learned potential's quench of 6 small cells in LAMMPS (82 atoms): 302 s on 4 vCPUs (AMD EPYC).", "r²SCAN relaxation, 6 runs (77 to 82 atoms): 64 to 81 s each on 16 vCPUs (Intel Xeon).", "r²SCAN single point, 6 runs (77 to 82 atoms): 7 to 13 s each on 16 vCPUs (Intel Xeon).", "HSE06 single point, 6 runs (77 to 82 atoms): 19 to 30 s each on 16 vCPUs (Intel Xeon)."]}